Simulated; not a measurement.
{"reaction": "Si(CH3)3(N(CH3)2) + Si(NH2)4 → Si(CH3)3(NH2) + Si(NH2)3(N(CH3)2)", "site": "Si(NH2)4 stands for an amino group. The surface is silicon nitride.", "what": "Exchange. It breaks Si–N and Si–N, and makes Si–N and Si–N.", "about": "In area-selective deposition, unwanted growth often starts at a few sites or flaws of the surface that should stay bare. This is one first reaction at such a site, of a precursor, a fragment of one, an inhibitor, a co-reactant or a by-product. The second reactant is a small molecule that stands for one site of a surface, and its other groups only cap the bonds that would go on into the solid. It's free in the gas, so it lacks the solid's stiffness, crowding and neighbouring sites, and a cap that bends round and binds can set a value or a trend. Each molecule is taken as a monomer, though some dimerise, as many of Al's do. The entropies and rates are those of two free molecules, so they don't give a chance of sticking to a surface. The reaction was listed by rule, so the same pair may react faster in another way, and its molecules may never have been made. A complex may be held by a cap, and needn't be the lowest. Formulas show which atoms were joined at the start, and no multiple bonds.", "method": {"program": "PySCF 2.15.1, in Gaussian basis sets with density fitting. Elements beyond Kr have scalar-relativistic core potentials, and lighter ones no relativity.", "search": "The learned potential OrbMol-v2 searched each molecule's shapes, conformers and spins. It sought the path from random guesses with the bonds half made, and by drawing the free molecules together, and followed each saddle down on both sides. Isomers of one complex are taken to interconvert freely.", "structures": "The lowest few forms of each molecule and the lowest path's saddles were relaxed in ωB97X-D3(BJ), in def2-TZVP with def2-SVP on C and H. So were that path's intermediates, and the reactants' complex and the deepest one where the potential binds them by over 34 kJ/mol, in one whole spin. That functional also gave the harmonic vibrations (by finite differences), the dipoles, the Mayer bond orders and the Hirshfeld charges, whose free atoms are spherical, spin-restricted Hartree–Fock ones.", "energies": "Single points on those structures in def2-TZVPD, with no counterpoise correction. ωB97M-V is the main method, and each molecule has the spin that is lowest in it. Open shells are unrestricted, and so is a singlet saddle, pair's complex or molecule with a partly filled d shell, where ωB97X-D3(BJ) finds that lower. Those states were tested for stability only in that functional, from which the others start. The d⁰ molecules of Cr, Ru and Os were tested too, unless a doubt says otherwise, but are taken as open shells only where all four functionals prefer that by 8 kJ/mol or more, since exact exchange favours it. Other singlet molecules are restricted and untested. r²SCAN has no exact exchange, and usually puts barriers too low. Spin–orbit coupling is left out, but for the levels of free O, OH and halogen atoms, which are from separate first-order PBE0 runs in our DFT code.", "CCSD(T)": "On restricted Hartree–Fock orbitals with a frozen core, in def2-TZVPP, plus MP2's change on going to def2-QZVPP. It isn't extrapolated to a complete basis. Transition metals' outer s and p shells, and the d shells of Ga to Br and In to I, are correlated in these valence bases with no counterpoise correction, which overbinds their saddles and complexes (by up to 26 kJ/mol, or 39%, in a few tests in MP2).", "thermal_terms": "Ideal gases at 1 bar, of rigid rotors with unscaled harmonic vibrations, each in one conformer. The entropy of modes under about 100 cm⁻¹ is damped by Grimme's formula. All the methods share these terms.", "rates": "Transition-state theory from the free reactants over each saddle, with Eckart's tunnelling. That is in series with their meeting, as hard spheres 5 Å across, and with the products' parting, by detailed balance with such a meeting (or for a single product, with its falling apart at kT/h). They're forward rates, in the limit of high pressure, with any complex in a steady state. An error of 10 kJ/mol changes one eightfold at 300 °C. The shared entropies' error can be tenfold too, and isn't in the spread."}, "known_errors": ["Against measurements on small molecules, ωB97M-V missed three of our five marks. Its reaction enthalpies are off by 7 kJ/mol on average (8%) in 27 cases with no transition metal, which passed, and by 20 (24%) in 14 with one, which missed. Its 16 rates of abstraction are off threefold on average, which passed. Its 12 other rates are off twentyfold, and their changes between like cases by 106%, which missed. The worst are its only two of transition metals: Ti(NMe2)4 with NH3 is ten million times too slow, for no known reason, and Fe(CO)4 with H2, which changes spin, 20,000 times too fast. Its 20 activation energies are off by 7 kJ/mol (42%), which missed. In that order CCSD(T), which lacks that Ti case, is off by 6%, 16%, elevenfold, eightfold and 21%. Four more cases have no calculated rate. Nearly all the rates are of silanes and germanes, and none is of Mo, W, Ru, Rh or Ir, nor of an exchange between centres, a silylation, an addition to an oxo or a transfer of O.", "In 47 random cases with a rate, most of them small, a separate search from other random starts gave one over ten times higher in 1 (2%), by 300,000 times, and over ten times lower in 2.", "DFT refines only the potential's lowest saddle for a stage, unless that fails. ", "No site's model was checked against a measurement on a surface. So a small difference between two sites may be chance."], "molecules": {"Si(CH3)3(N(CH3)2)": {"spin": "singlet", "reacting_bonds": ["Si–N 1.74 Å, order 1.07"], "charges_e": ["Si +0.41"], "dipole_D": 0.31, "symmetry_number": 1}, "Si(NH2)4": {"spin": "singlet", "reacting_bonds": ["Si–N 1.72 Å, order 1.18"], "charges_e": ["Si +0.46"], "dipole_D": 0.01, "symmetry_number": 4}, "Si(CH3)3(NH2)": {"spin": "singlet", "reacting_bonds": ["Si–N 1.73 Å, order 1.15"], "charges_e": ["Si +0.41"], "dipole_D": 0.75, "symmetry_number": 1}, "Si(NH2)3(N(CH3)2)": {"spin": "singlet", "reacting_bonds": ["Si–N 1.72 Å, order 1.11"], "charges_e": ["Si +0.47"], "dipole_D": 0.53, "symmetry_number": 1}}, "reaction_enthalpy_at_298_K_kJ_mol": {"ωB97M-V": 2.8, "PW6B95-D3(BJ)": 1.9, "PBE0-D3(BJ)": 2.2, "r²SCAN-D4": 2.8, "CCSD(T)": 3.0, "range": "1.1 kJ/mol, of values near zero", "signs": "too near zero to tell"}, "of_which_zero_point_kJ_mol": -1.3, "reaction_entropy_at_298_K_J_mol_K": 15.2, "ωB97M-V_reaction_free_energy_at_1_bar_kJ_mol": {"100 °C": -2.9, "200 °C": -4.5, "300 °C": -6.0, "400 °C": -7.6}, "paths": [{"whole_spin": "singlet", "tries": 272, "path": "The lowest found. A lower one may exist.", "stages": [{"saddle_between": "the reactants' complex and an intermediate with both the old and the new bonds, by descents on the potential, whose saddle is like this one", "imaginary_mode_cm-1": "157i", "enthalpy_over_the_free_reactants_at_298_K_kJ_mol": {"ωB97M-V": 105.5, "PW6B95-D3(BJ)": 106.2, "PBE0-D3(BJ)": 108.9, "r²SCAN-D4": 109.5, "range": "4.0 kJ/mol, 4% of their mean size", "signs": "agree"}, "of_which_zero_point_kJ_mol": 12.4, "entropy_at_298_K_J_mol_K": -210.7, "parting": ["Si–N 1.81 Å, order 0.84", "Si–N 1.80 Å, order 1.02"], "forming": ["Si–N 2.57 Å, order 0.17", "Si–N 2.41 Å, order 0.28"], "charge_on_the_first_reactants_atoms_e": 0.04, "structure_Å": "C 0.00 0.00 0.00; H 0.27 -1.06 -0.14; H -0.90 0.04 0.62; H -0.24 0.43 -0.98; N 1.08 0.77 0.63; C 1.41 0.17 1.93; H 2.15 0.77 2.46; H 1.80 -0.86 1.82; H 0.51 0.13 2.56; Si 2.51 0.90 -0.47; C 2.15 2.02 -1.93; H 1.18 2.53 -1.80; H 2.12 1.46 -2.87; H 2.92 2.80 -2.02; C 2.65 -0.83 -1.25; H 3.55 -0.85 -1.87; H 1.80 -1.10 -1.90; H 2.76 -1.63 -0.49; C 4.19 1.07 0.35; H 4.67 2.02 0.05; H 4.86 0.24 0.06; H 4.13 1.08 1.45; N 0.74 3.32 2.92; H -0.05 3.43 3.53; H 1.55 3.82 3.25; Si 0.48 3.02 1.23; N 2.22 3.12 0.78; H 2.86 3.10 1.56; H 2.47 3.92 0.20; N -1.14 2.37 1.49; H -1.28 1.70 2.23; H -1.68 2.10 0.69; N -0.05 4.07 -0.04; H -1.01 4.37 -0.08; H 0.56 4.71 -0.53"}, {"saddle_between": "an intermediate with both the old and the new bonds and the products' complex, by descents on the potential, whose saddle is like this one", "imaginary_mode_cm-1": "70i", "enthalpy_over_the_free_reactants_at_298_K_kJ_mol": {"ωB97M-V": 103.6, "PW6B95-D3(BJ)": 100.5, "PBE0-D3(BJ)": 101.8, "r²SCAN-D4": 105.4, "range": "4.9 kJ/mol, 5% of their mean size", "signs": "agree"}, "of_which_zero_point_kJ_mol": 16.5, "entropy_at_298_K_J_mol_K": -226.9, "parting": ["Si–N 2.01 Å, order 0.63", "Si–N 1.97 Å, order 0.72"], "forming": ["Si–N 1.97 Å, order 0.73", "Si–N 1.90 Å, order 0.70"], "charge_on_the_first_reactants_atoms_e": 0.02, "structure_Å": "C 0.00 0.00 0.00; H 1.09 -0.04 0.15; H -0.20 0.34 -1.02; H -0.41 -1.01 0.12; N -0.60 0.92 0.98; C -2.07 0.72 1.00; H -2.31 -0.27 1.42; H -2.55 1.48 1.63; H -2.48 0.79 -0.02; Si -0.18 2.85 0.62; C -1.24 2.84 -0.99; H -0.82 3.64 -1.62; H -1.25 1.92 -1.60; H -2.28 3.12 -0.78; C -0.66 4.67 1.01; H 0.02 5.15 1.74; H -0.68 5.29 0.10; H -1.68 4.71 1.44; C 1.62 2.78 0.07; H 1.70 2.65 -1.02; H 2.12 3.73 0.32; H 2.18 1.97 0.56; N -1.10 0.83 4.00; H -1.21 1.69 4.52; H -1.30 0.03 4.57; Si 0.08 0.64 2.74; N 0.13 2.60 2.55; H 0.98 3.08 2.82; H -0.61 3.07 3.07; N 1.82 0.62 2.76; H 2.40 1.43 2.87; H 2.27 -0.22 3.09; N -0.04 -1.14 2.78; H 0.54 -1.69 2.17; H -0.94 -1.58 2.87"}], "lowest_complexes_found": [{"what": "an intermediate with both the old and the new bonds", "enthalpy_over_the_free_reactants_at_298_K_kJ_mol": {"ωB97M-V": 95.8, "PW6B95-D3(BJ)": 93.2, "PBE0-D3(BJ)": 95.0, "r²SCAN-D4": 99.7, "range": "6.5 kJ/mol, 7% of their mean size", "signs": "agree"}, "entropy_at_298_K_J_mol_K": -215.5, "parting": ["Si–N 1.90 Å, order 0.73", "Si–N 1.92 Å, order 0.82"], "forming": ["Si–N 2.11 Å, order 0.57", "Si–N 1.95 Å, order 0.64"], "charge_on_the_first_reactants_atoms_e": 0.07}]}], "rates": {"°C": [100, 200, 300, 400], "log10_rate_constant_cm3_per_molecule_and_s": {"ωB97M-V": [-32.9, -29.6, -27.4, -25.9], "PW6B95-D3(BJ)": [-32.6, -29.4, -27.3, -25.7], "PBE0-D3(BJ)": [-32.9, -29.6, -27.4, -25.9], "r²SCAN-D4": [-33.2, -29.9, -27.7, -26.1], "range": [0.6, 0.5, 0.4, 0.4]}, "ωB97M-V_log10_chance_per_collision": [-23.3, -20.1, -18.0, -16.5], "ωB97M-V_limited_at_300_°C_by": "a saddle", "ωB97M-V_tunnelling_factor_at_the_highest_saddle": [1.0, 1.0, 1.0, 1.0]}, "run_times": ["search over shapes, conformers and spins, with the learned potential OrbMol-v2, 4 runs (13 to 22 atoms): 22 to 74 s each on 4 vCPUs (AMD EPYC, Intel Xeon).", "ωB97X-D3(BJ) relaxations and vibrations, and single points in four functionals, in PySCF, 4 runs (13 to 22 atoms): 249 to 660 s each on 8 vCPUs (AMD EPYC, Intel Xeon).", "search for a reaction's path, with the learned potential OrbMol-v2, 2 runs (35 atoms): 2,286 to 2,876 s each on 16 vCPUs (AMD EPYC).", "ωB97X-D3(BJ) saddle search and vibrations, and single points in four functionals, in PySCF, 2 runs (35 atoms): 5,845 to 6,437 s each on 16 vCPUs (AMD EPYC, Intel Xeon).", "ωB97X-D3(BJ) relaxation of a complex, its vibrations, and single points in four functionals, in PySCF (35 atoms): 4,829 s on 16 vCPUs (AMD EPYC).", "CCSD(T) in a triple-zeta basis, and MP2 in that and a quadruple-zeta one, in PySCF (22 atoms): 2,165 s on 32 vCPUs (AMD EPYC).", "CCSD(T) in a triple-zeta basis, and MP2 in that and a quadruple-zeta one, in PySCF (13 atoms): 657 s on 8 vCPUs (AMD EPYC).", "CCSD(T) in a triple-zeta basis, and MP2 in that and a quadruple-zeta one, in PySCF, 2 runs (16 to 19 atoms): 904 to 3,287 s each on 16 vCPUs (AMD EPYC)."]}